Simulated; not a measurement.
{"series": "The cleavage of diamond-cubic Si, with H between sites, 1 in 1 cell", "what_changes": "the plane", "about": "These values are gathered from the members' own records, and the series may have further members that aren't given here. A pair of members is compared in the methods that have both. The methods disagree on it if two put it in opposite orders, each by more than any stated margin, and it's otherwise too close to tell if one is within that margin. Signs are counted likewise. A percentage is null where the mean size is within the margin. Agreement between methods doesn't show that they're right.", "quantities": [{"quantity": "the change in the relaxed work of separation, in eV for each guest", "methods_and_checks": ["The work of separation is the energy to part the crystal at a cut, per unit area, and so is the sum of the two new faces' energies. The rigid one moves the two sides apart with no atom relaxed, and the traction is its slope with the opening. The relaxed work's change for each guest is the guest's energy on the new face less that in the crystal, which is the segregation energy in Rice and Wang's theory of embrittlement. A negative one weakens the crystal. The number of guests is fixed, as in a fast fracture, and every cell is neutral. r²SCAN relaxed a member in VASP 6.6.1 (a patched build), and any other functional is a single point on its structures, strained to its own lattice but for HSE06 and r²SCAN+rVV10. Values of this sort haven't been checked against measurements."], "members": [{"member": "(1 1 1)", "note": "The parted crystal is nearly as low as the guests' form in the crystal, or lower. So that form is probably only metastable, and a crack with the guests on its faces, which wasn't searched, may lie lower.", "r2SCAN": -2.45, "PBEsol": -2.27, "r2SCAN+rVV10": -2.48, "HSE06": -2.61}, {"member": "(1 1 0)", "note": "Even in the plane's own cell, the clean faces are a reconstruction that the search found, and which may need heat to form. Relaxed as they were cut, their work without spin is 0.48 J/m², or 14%, higher.", "r2SCAN": -2.46, "PBEsol": -1.98, "r2SCAN+rVV10": -2.46, "HSE06": -2.58}], "agreement": {"margin": 0.03, "all methods": {"on_each_member's_sign": {"agree": 2, "disagree": 0}, "on_each_pair's_order": {"agree": 0, "disagree": 0, "too_close_to_tell": 1}}, "PBEsol against r2SCAN": {"on_each_member's_sign": {"agree": 2, "disagree": 0}, "on_each_pair's_order": {"agree": 0, "disagree": 0, "too_close_to_tell": 1}, "mean_difference": 0.33, "mean_absolute_difference_as_percent_of_the_mean_size": 13.4, "mean_absolute_difference_in_changes_between_members_as_percent_of_their_mean_size": null}, "r2SCAN+rVV10 against r2SCAN": {"on_each_member's_sign": {"agree": 2, "disagree": 0}, "on_each_pair's_order": {"agree": 0, "disagree": 0, "too_close_to_tell": 1}, "mean_difference": -0.015, "mean_absolute_difference_as_percent_of_the_mean_size": 0.6, "mean_absolute_difference_in_changes_between_members_as_percent_of_their_mean_size": null}, "HSE06 against r2SCAN": {"on_each_member's_sign": {"agree": 2, "disagree": 0}, "on_each_pair's_order": {"agree": 0, "disagree": 0, "too_close_to_tell": 1}, "mean_difference": -0.14, "mean_absolute_difference_as_percent_of_the_mean_size": 5.7, "mean_absolute_difference_in_changes_between_members_as_percent_of_their_mean_size": null}}}, {"quantity": "the change in the peak of the rigid traction, in per cent", "methods_and_checks": ["The work of separation is the energy to part the crystal at a cut, per unit area, and so is the sum of the two new faces' energies. The rigid one moves the two sides apart with no atom relaxed, and the traction is its slope with the opening. The relaxed work's change for each guest is the guest's energy on the new face less that in the crystal, which is the segregation energy in Rice and Wang's theory of embrittlement. A negative one weakens the crystal. The number of guests is fixed, as in a fast fracture, and every cell is neutral. r²SCAN relaxed a member in VASP 6.6.1 (a patched build), and any other functional is a single point on its structures, strained to its own lattice but for HSE06 and r²SCAN+rVV10. Values of this sort haven't been checked against measurements."], "members": [{"member": "(1 1 1)", "note": "The parted crystal is nearly as low as the guests' form in the crystal, or lower. So that form is probably only metastable, and a crack with the guests on its faces, which wasn't searched, may lie lower.", "r2SCAN": -67.9, "PBEsol": -64.7, "r2SCAN+rVV10": -66.0}, {"member": "(1 1 0)", "note": "Even in the plane's own cell, the clean faces are a reconstruction that the search found, and which may need heat to form. Relaxed as they were cut, their work without spin is 0.48 J/m², or 14%, higher.", "r2SCAN": -40.2, "PBEsol": -38.1, "r2SCAN+rVV10": -39.2}], "agreement": {"margin": 1.0, "all methods": {"on_each_member's_sign": {"agree": 2, "disagree": 0}, "on_each_pair's_order": {"agree": 1, "disagree": 0}}, "PBEsol against r2SCAN": {"on_each_member's_sign": {"agree": 2, "disagree": 0}, "on_each_pair's_order": {"agree": 1, "disagree": 0}, "mean_difference": 2.65, "mean_absolute_difference_as_percent_of_the_mean_size": 4.9, "mean_absolute_difference_in_changes_between_members_as_percent_of_their_mean_size": 4.0}, "r2SCAN+rVV10 against r2SCAN": {"on_each_member's_sign": {"agree": 2, "disagree": 0}, "on_each_pair's_order": {"agree": 1, "disagree": 0}, "mean_difference": 1.45, "mean_absolute_difference_as_percent_of_the_mean_size": 2.7, "mean_absolute_difference_in_changes_between_members_as_percent_of_their_mean_size": 3.2}}}]}